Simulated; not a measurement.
{"material": "P4₃2₁2 Cu₂S(101) on I4/mmm Sr₂ZnN₂(001)", "family": "junctions of semiconductors and insulators", "design": {"substrate": "Sr2ZnN2", "film": "Cu2S", "fit": 1}, "method": "One abrupt interface between two stoichiometric slabs in vacuum, at 0 K, with the film strained to the substrate. Indices are on the axes of each space group's standard setting. Each crystal was relaxed beforehand in r²SCAN+rVV10 in VASP. The learned potential PET-MAD ranked its faces and endings, and with D3 chose the arrangement, and but for magnetic metals and some other magnets set the film's thinning and inner displacements and each slab's far face, which DFT holds as they are. r²SCAN+rVV10 in our DFT code (PAW, 480 eV, dipole correction) relaxed up to 6 Å on each side of the interface, and the same atoms of each slab alone, for up to three pairs of endings. The values are those of the pair with the highest work of separation less the cost of its two cuts, which is the potential's less what the bare slabs gain in DFT. Band edges are those of the unstrained bulk crystals in HSE06, plus any spin–orbit shift from r²SCAN in VASP, lined up by the atoms' potentials in each slab's middle, and followed to the interface along any field there.", "check_against_measurements": {"summary": "The valence offsets were compared with published measurements on 103 pairs, whatever face was measured, and the conduction offsets on 40, many of them derived from measured gaps. They were 0.91 and 0.93 eV off (root mean square). Half of the valence offsets were within 0.38 eV, but 19 missed by over 1 eV, and the worst by 3.9 eV. Sorted afterwards, those with a face that is said to be made neutral by a partly filled plane, or with a warning of a field, did no better than predicting no change, and those with a gap of over 6 eV were about 1.2 eV off. The work and the dipole are unchecked. About a fifth of the library was added after this comparison: most of its magnets, ordered alloys and semimetals, every crystal of over 24 atoms, and those with Pr, Nd or a noble gas.", "properties": {"valence offset": {"bar": "missed, with a mean error in a change of 0.92 eV, against a bar of 0.35 and 1.76 for predicting no change", "least_change_taken_as_resolved": "0.95 eV"}, "conduction offset": {"bar": "missed, with a mean error in a change of 0.70 eV, against a bar of 0.35 and 1.42 for predicting no change", "least_change_taken_as_resolved": "0.95 eV"}}}, "known_limit": "Our DFT code often warns that a k-mesh, which is shifted off Γ, lacks the crystal's symmetry. For 107 bulk crystals with that warning, the HSE06 gaps were within 0.1 eV of VASP's. Its effect on the slabs is untested.", "warnings": ["Nothing tests how far the two crystals would react in time, or whether this interface could be grown. Other faces, endings or oxygen contents can give very different values."], "caution": "Some of these results are doubtful; see the notes after them.", "substrate": {"formula": "Sr2ZnN2", "space_group": "I4/mmm", "lattice_lengths_A": [3.841, 3.841, 12.784], "face": "(001)", "cells_in_the_ending": 1, "outer_planes_before_relaxing": "SrN, Zn at 2.0 Å", "on_the_relaxed_bare_face": "each element's outermost atom lies at a depth of 0.0 Å for Sr, 0.2 Å for N and 2.1 Å for Zn", "hse06_gap_eV": 1.62, "r2scan_rvv10_gap_without_spin_orbit_coupling_eV": 1.08, "spin_orbit_coupling_included": true, "bare_ionisation_energy_eV": 2.22, "bare_electron_affinity_eV": 0.6}, "film": {"formula": "Cu2S", "space_group": "P4_32_12", "lattice_lengths_A": [3.968, 3.968, 11.116], "face": "(101)", "cells_in_the_ending": 1, "outer_planes_before_relaxing": "Cu, S at 0.9 Å, Cu at 1.2 Å, Cu₂ at 1.6 Å", "on_the_relaxed_bare_face": "each element's outermost atom lies at a depth of 0.0 Å for S and 0.2 Å for Cu", "note": "The lattice lengths are the unstrained crystal's, and the bare levels the strained film's.", "hse06_gap_eV": 1.32, "r2scan_rvv10_gap_without_spin_orbit_coupling_eV": 0.51, "spin_orbit_coupling_included": true, "bare_ionisation_energy_eV": 6.03, "bare_electron_affinity_eV": 4.71}, "fit": "1 cell of Cu₂S(101) on 3 of Sr₂ZnN₂(001), with [010] along [010], in 44.3 Å² and 132 atoms; the film is strained by −2.4% and −3.2% in the plane and +4.4% along its normal", "values": {"valence_offset_eV": -1.13, "conduction_offset_eV": -1.44, "work_of_separation_J_per_m2": 1.06, "shortest_distance_across_A": 1.8, "interface_dipole_eV": 2.68, "alignment": "staggered (type II), with the lower conduction edge in Cu₂S and the higher valence edge in Sr₂ZnN₂"}, "standard_errors": {"valence_offset_eV": 0.2, "conduction_offset_eV": 0.2, "interface_dipole_eV": 0.2}, "definitions": {"valence_offset_eV": "The film's valence edge less the substrate's.", "conduction_offset_eV": "The film's conduction edge less the substrate's.", "work_of_separation_J_per_m2": "The energy to part the interface into two relaxed slabs, with the film still strained.", "shortest_distance_across_A": "The shortest distance between an atom of the substrate and one of the film.", "interface_dipole_eV": "How far joining raises the film's levels against the substrate's, from where a common vacuum level puts them.", "standard_errors": "Rough allowances for tied endings, a field in a slab, charge in r²SCAN's bands or a semimetal's gap on the k-mesh. They aren't statistical, and leave out the method's own error."}, "search": ["the learned potential PET-MAD, with D3's dispersion, relaxed 32 placings, and has a work of separation of 1.14 J/m² for this one", "Sr₂ZnN₂ ends, before relaxing and in one cell of its face, in SrN, Zn at 2.0 Å", "Cu₂S ends, before relaxing and in one cell of its face, in Cu, S at 0.9 Å, Cu at 1.2 Å, Cu₂ at 1.6 Å", "Cu₂S is chiral, and the search may have laid it in either hand"], "other_endings": [], "bonding": "shortest distance across 1.80 Å (Cu–N, the film's atom first); contacts within 1.17 times their covalent radii and 0.7 Å of both atoms' shortest: Cu–N 2.3 per nm² at 1.80 Å, S–Sr 4.5 per nm² at 3.03–3.06 Å, Cu–Sr 6.8 per nm² at 3.62–3.69 Å", "structure": {"cell_A": [[3.841, 0.0, 0.0], [0.0, 11.524, 0.0], [0.0, 0.0, 61.44]], "symbols": "Sr N Zn N Sr Sr N Zn N Sr Sr N Zn N Sr Sr N Zn N Sr Sr N Zn N Sr Sr N Zn N Sr Sr N Zn N Sr Sr N Zn N Sr Sr N Zn N Sr Sr N Zn N Sr Sr N Zn N Sr Sr N Zn N Sr Cu S Cu Cu Cu S S Cu Cu Cu S Cu Cu S Cu Cu Cu S S Cu Cu Cu S Cu Cu S Cu Cu Cu S S Cu Cu Cu S Cu Cu S Cu Cu Cu S S Cu Cu Cu S Cu Cu S Cu Cu Cu S S Cu Cu Cu S Cu Cu S Cu Cu Cu S S Cu Cu Cu S Cu", "substrate_atoms": 60, "positions_from_the_learned_potential_A": [[0.01, 3.84, 6.71], [1.92, 1.92, 7.0], [1.92, 1.92, 8.82], [1.92, 1.92, 10.64], [3.84, 3.84, 10.82], [1.92, 1.92, 13.17], [3.84, 3.84, 13.36], [3.84, 3.84, 15.19], [3.84, 3.84, 17.02], [1.92, 1.92, 17.21], [3.84, 3.84, 19.56], [1.92, 1.92, 19.76], [1.92, 1.92, 21.58], [1.92, 1.92, 23.41], [3.84, 3.84, 23.6], [1.94, 1.92, 25.96], [3.84, 3.83, 26.13], [0.09, 0.12, 27.96], [0.2, 0.18, 29.77], [2.07, 1.96, 30.45], [0.01, 7.68, 6.71], [1.92, 5.76, 7.0], [1.92, 5.76, 8.82], [1.92, 5.76, 10.64], [3.84, 7.68, 10.82], [1.92, 5.76, 13.17], [3.84, 7.68, 13.36], [3.84, 7.68, 15.19], [3.84, 7.68, 17.02], [1.92, 5.76, 17.21], [3.84, 7.68, 19.56], [1.92, 5.76, 19.76], [1.92, 5.76, 21.58], [1.92, 5.76, 23.41], [3.84, 7.68, 23.6], [1.93, 5.76, 25.96], [3.74, 7.67, 26.06], [0.04, 3.76, 27.95], [0.07, 3.77, 29.76], [1.96, 5.4, 30.13], [0.01, 0.0, 6.71], [1.92, 9.6, 7.0], [1.92, 9.6, 8.82], [1.92, 9.6, 10.64], [3.84, 11.52, 10.82], [1.92, 9.6, 13.17], [3.84, 11.52, 13.36], [3.84, 11.52, 15.19], [3.84, 11.52, 17.02], [1.92, 9.6, 17.21], [3.84, 11.52, 19.56], [1.92, 9.6, 19.76], [1.92, 9.6, 21.58], [1.92, 9.6, 23.41], [3.84, 11.52, 23.6], [1.94, 9.61, 25.97], [3.83, 0.01, 26.15], [0.25, 7.72, 27.83], [1.3, 7.82, 29.31], [2.11, 10.05, 30.16], [3.8, 10.44, 54.45], [1.89, 11.46, 54.73], [2.01, 6.69, 53.34], [1.9, 9.17, 53.72], [3.04, 1.1, 53.27], [3.83, 7.87, 53.83], [1.63, 4.59, 52.88], [3.54, 3.61, 52.29], [1.2, 11.23, 52.41], [0.14, 6.33, 51.78], [0.17, 1.54, 51.38], [3.78, 9.01, 51.86], [2.1, 2.35, 50.56], [1.91, 9.85, 50.75], [2.03, 5.0, 50.7], [3.07, 0.06, 49.82], [1.36, 7.8, 50.0], [3.34, 6.63, 49.6], [1.75, 3.67, 48.8], [3.68, 2.5, 48.35], [1.05, 10.17, 48.63], [0.38, 5.29, 47.97], [3.66, 0.33, 47.67], [3.63, 7.97, 47.76], [1.72, 1.15, 46.77], [1.73, 8.8, 46.87], [2.3, 3.85, 46.58], [2.99, 10.48, 45.91], [1.77, 6.64, 46.2], [3.68, 5.47, 45.75], [1.75, 2.37, 44.89], [1.05, 8.86, 44.72], [3.68, 1.2, 44.44], [0.38, 3.99, 44.06], [3.66, 10.55, 43.77], [3.63, 6.67, 43.86], [1.72, 11.37, 42.87], [1.73, 7.5, 42.97], [2.3, 2.55, 42.67], [1.77, 5.33, 42.3], [2.99, 9.17, 42.01], [3.68, 4.16, 41.85], [1.75, 1.06, 40.99], [3.68, 11.42, 40.54], [1.05, 7.56, 40.82], [0.38, 2.68, 40.16], [3.66, 9.25, 39.86], [3.63, 5.37, 39.95], [1.72, 10.07, 38.97], [1.73, 6.2, 39.06], [2.3, 1.24, 38.77], [1.77, 4.03, 38.4], [2.99, 7.87, 38.11], [3.68, 2.86, 37.94], [1.33, 11.52, 37.14], [3.2, 10.34, 36.84], [0.99, 6.22, 36.99], [0.02, 1.6, 35.81], [0.13, 8.35, 36.09], [3.28, 4.18, 36.2], [2.06, 8.86, 34.92], [1.41, 4.88, 35.14], [1.93, 0.06, 34.99], [2.94, 6.53, 35.38], [1.9, 2.73, 34.44], [3.8, 2.07, 33.51], [1.87, 10.22, 33.13], [1.31, 6.43, 33.51], [0.1, 8.77, 33.09], [3.81, 11.42, 33.28], [3.26, 6.72, 32.48], [0.2, 7.69, 30.74]], "relaxed_positions_A": [[0.01, 3.84, 6.71], [1.92, 1.92, 7.0], [1.92, 1.92, 8.82], [1.92, 1.92, 10.64], [3.84, 3.84, 10.82], [1.92, 1.92, 13.17], [3.84, 3.84, 13.36], [3.84, 3.84, 15.19], [3.84, 3.84, 17.02], [1.92, 1.92, 17.21], [3.84, 3.84, 19.56], [1.92, 1.92, 19.76], [1.92, 1.92, 21.58], [1.92, 1.92, 23.41], [3.84, 3.84, 23.6], [1.94, 1.92, 25.95], [3.85, 3.83, 26.13], [0.07, 0.11, 27.98], [0.16, 0.16, 29.81], [2.04, 1.95, 30.36], [0.01, 7.68, 6.71], [1.92, 5.76, 7.0], [1.92, 5.76, 8.82], [1.92, 5.76, 10.64], [3.84, 7.68, 10.82], [1.92, 5.76, 13.17], [3.84, 7.68, 13.36], [3.84, 7.68, 15.19], [3.84, 7.68, 17.02], [1.92, 5.76, 17.21], [3.84, 7.68, 19.56], [1.92, 5.76, 19.76], [1.92, 5.76, 21.58], [1.92, 5.76, 23.41], [3.84, 7.68, 23.6], [1.94, 5.75, 25.94], [3.75, 7.68, 26.08], [0.04, 3.75, 27.94], [0.07, 3.75, 29.76], [1.96, 5.38, 30.09], [0.01, 0.0, 6.71], [1.92, 9.6, 7.0], [1.92, 9.6, 8.82], [1.92, 9.6, 10.64], [3.84, 11.52, 10.82], [1.92, 9.6, 13.17], [3.84, 11.52, 13.36], [3.84, 11.52, 15.19], [3.84, 11.52, 17.02], [1.92, 9.6, 17.21], [3.84, 11.52, 19.56], [1.92, 9.6, 19.76], [1.92, 9.6, 21.58], [1.92, 9.6, 23.41], [3.84, 11.52, 23.6], [1.95, 9.62, 25.96], [3.85, 0.01, 26.16], [0.26, 7.72, 27.85], [1.24, 7.8, 29.39], [2.05, 10.03, 30.16], [3.77, 10.46, 54.51], [1.86, 11.48, 54.79], [1.98, 6.71, 53.4], [1.87, 9.19, 53.78], [3.01, 1.11, 53.33], [3.8, 7.89, 53.88], [1.6, 4.61, 52.94], [3.51, 3.62, 52.34], [1.17, 11.25, 52.46], [0.11, 6.35, 51.83], [0.14, 1.56, 51.43], [3.75, 9.03, 51.92], [2.07, 2.37, 50.61], [1.88, 9.87, 50.8], [2.0, 5.02, 50.76], [3.04, 0.08, 49.87], [1.33, 7.82, 50.05], [3.31, 6.65, 49.66], [1.72, 3.69, 48.85], [3.65, 2.52, 48.4], [1.02, 10.18, 48.68], [0.35, 5.31, 48.02], [3.63, 0.35, 47.72], [3.6, 7.99, 47.81], [1.69, 1.16, 46.83], [1.7, 8.82, 46.92], [2.27, 3.87, 46.63], [2.96, 10.49, 45.97], [1.74, 6.65, 46.26], [3.65, 5.49, 45.8], [1.72, 2.39, 44.95], [1.02, 8.88, 44.78], [3.65, 1.22, 44.5], [0.35, 4.0, 44.12], [3.63, 10.57, 43.82], [3.6, 6.69, 43.91], [1.69, 11.39, 42.92], [1.7, 7.52, 43.02], [2.27, 2.56, 42.73], [1.74, 5.35, 42.35], [2.96, 9.19, 42.06], [3.65, 4.18, 41.9], [1.72, 1.08, 41.04], [3.65, 11.44, 40.59], [1.02, 7.58, 40.88], [0.35, 2.7, 40.22], [3.63, 9.27, 39.92], [3.6, 5.39, 40.01], [1.69, 10.08, 39.02], [1.7, 6.22, 39.12], [2.27, 1.26, 38.82], [1.74, 4.05, 38.45], [2.96, 7.89, 38.16], [3.65, 2.88, 38.0], [1.33, 11.53, 37.18], [3.2, 10.37, 36.88], [1.11, 6.34, 36.97], [0.04, 1.64, 35.87], [0.07, 8.34, 36.16], [3.25, 4.21, 36.26], [1.98, 8.83, 35.01], [1.38, 4.87, 35.22], [1.94, 0.11, 35.0], [3.03, 6.51, 35.23], [1.94, 2.75, 34.48], [3.82, 2.06, 33.58], [1.87, 10.18, 33.21], [1.23, 6.34, 33.51], [0.08, 8.78, 33.02], [3.82, 11.43, 33.19], [3.18, 6.7, 32.53], [0.1, 7.66, 30.77]], "largest_force_eV_per_A": 0.032}, "notes_on_the_results": {"warnings": ["Alone, the slab of Sr₂ZnN₂ has states deep in its gap, as a face that isn't fully reconstructed does. Its bare levels, the dipole and the work may therefore be far from a real surface's, and so may the line-up where the crystals hardly bond.", "In r²SCAN's narrower gaps the two crystals' bands overlap, so charge that passes between them may make the offsets too small.", "The joined cell has rearranged, moving an atom of N in Sr₂ZnN₂ by 1.3 Å and an atom of Cu in Cu₂S by 1.7 Å, and another search could end elsewhere.", "The crystals have begun to react or mix, and the values include that. These atoms have lost at least half of their shortest bonds to their own crystal, and are bonded to the other: 1 Cu of Cu₂S (from S to N).", "Alone, the slab of Cu₂S has rearranged, moving an atom of Cu by 1.7 Å. Its bare levels are that slab's, and the work is measured against it.", "In the joined cell, through much of the slab of Cu₂S, some distances between neighbours have changed by about 0.4 Å beyond any strain, so it may no longer have the structure that is named."]}, "run_times": ["structure search with the learned potential PET-MAD and D3 (132 atoms): 299 s on 16 vCPUs (AMD EPYC).", "r²SCAN+rVV10 potentials and edges of a bulk crystal in our DFT code, 2 runs (5 to 12 atoms): 4 to 11 s each on 16 vCPUs (AMD EPYC, Intel Xeon).", "HSE06 band edges of a bulk crystal in our DFT code, 2 runs (5 to 12 atoms): 6 to 13 s each on 16 vCPUs (AMD EPYC).", "r²SCAN+rVV10 relaxation of a slab in our DFT code, 3 runs (60 to 132 atoms): 33 to 1,493 s each on 16 vCPUs (AMD EPYC, Intel Xeon).", "r²SCAN+rVV10 single point of a slab in our DFT code, 3 runs (60 to 132 atoms): 43 to 555 s each on 16 vCPUs (Intel Xeon)."]}